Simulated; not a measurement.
{"property": "how strain changes a point defect's energies", "host": "germanium", "formula": "Ge", "defect": "C on a site of Ge", "symbol": "C_Ge", "method": "Plane-wave PAW DFT, in a supercell of 256 sites with one k-point away from Γ, Gaussian smearing of 0.01 eV and no symmetry, at 0 K and without vibrations, dispersion or spin–orbit coupling. Each charge starts from its own lowest site, structure and spin, which a search of many sites, rebonded shapes and random moves had found in r²SCAN and HSE06, without strain and with an older build. HSE06 relaxed the atoms to 0.005 eV/Å without strain, and to 0.01 at each strain of the series. DD-r²SCAN and r²SCAN each moved the atoms again, without strain. Each method has its own lattice and elastic constants, and its cutoff's middle is 390 eV in HSE06, 450 eV in DD-r²SCAN and 450 eV in r²SCAN. DD-r²SCAN is a dielectric-dependent global hybrid on r²SCAN, whose 5.8% of exact exchange is the inverse of r²SCAN's optical permittivity. Each relaxed cell was searched for lower electronic states. A strained one starts from the unstrained structure and magnetic order, so another form may come lower under strain. Dipoles come from the stress less the perfect supercell's, averaged over the defect's own symmetry.", "known_error": "Against measurements, and as a share of their mean size, HSE06 missed the volumes of 12 dopants in Si, Ge, GaAs and diamond by 20% on average, the pressure shifts of 16 levels in Si, Ge, GaAs and InP by 19%, and the traceless dipoles of 6 defects in Si and diamond by 26%, with every clear sign right. Most of those levels' shifts are largely the band's own. No other host was checked, and so no oxide or nitride.", "definitions": "Strain and stress are positive in tension. The conventional cell's a lies along x and its b in the plane of x and y, and tensors are listed as xx, yy, zz, yz, xz and xy. The elastic dipole is minus the formation energy's slope in the strain, with the atoms' chemical potentials fixed. The relaxation volume is that energy's slope in the pressure, where 1 Å³ is 6.24 meV/GPa. It's the crystal's change of volume at a fixed number of sites. An atom's listed neighbours are only its nearest, and may leave out bonds that are over about a tenth longer. Germanium's gap and conduction edge are taken at L, as in the real crystal, though a method can put Γ lower. Under biaxial strain the crystal is a film on the named plane with a free face, and under uniaxial stress a bar along the named direction with free sides, both by linear elasticity.", "notes": ["In this host relaxation volumes, and the slopes that follow from them, depend on the supercell's size. In r²SCAN a larger supercell changed 9 of 13 tested states' relaxation volumes in this host by 12 to 36%."], "host_crystal": {"space_group": "Fd-3m", "a_b_c_Å": {"HSE06": [5.686, 5.686, 5.686], "DD-r²SCAN": [5.667, 5.667, 5.667], "r²SCAN": [5.676, 5.676, 5.676]}, "volume_per_atom_Å3": {"HSE06": 22.98, "DD-r²SCAN": 22.75, "r²SCAN": 22.86}, "bulk_modulus_GPa": {"HSE06": 72, "DD-r²SCAN": 74, "r²SCAN": 72}, "elastic_constants_in_HSE06_GPa": {"C11": 128, "C12": 44, "C44": 68}, "band_gap_eV": {"HSE06": 0.74, "DD-r²SCAN": 0.67, "r²SCAN": 0.43}, "gap_under_pressure_meV_per_GPa": {"HSE06": 50.6, "DD-r²SCAN": 48.3, "r²SCAN": 46.5}}, "states": [{"charge": 0, "net_spin_μB": 0, "structure_in_HSE06": {"point_group_within_0.04_Å": "-43m", "in_words": "One C has 4 Ge at 2.10 Å, and lies on a site of Ge, which in the perfect crystal has 4 neighbours at a mean 2.46 Å. The host's other largest moves are Ge by 0.36 Å, Ge by 0.36 Å, Ge by 0.36 Å and Ge by 0.36 Å.", "nearest_atoms_Å": ["C 0.00 0.00 0.00", "Ge 1.21 -1.21 -1.21", "Ge -1.21 1.21 -1.21", "Ge -1.21 -1.21 1.21", "Ge 1.21 1.21 1.21"]}, "Bader_charges_and_volumes_in_HSE06": "C -1.30 e and 15.8 Å³", "elastic_dipole_eV": {"HSE06": [-12.8, -12.8, -12.8, 0.0, 0.0, 0.0], "DD-r²SCAN": [-12.4, -12.4, -12.4, 0.0, 0.0, 0.0], "r²SCAN": [-12.1, -12.1, -12.1, 0.0, 0.0, 0.0]}, "relaxation_volume_Å3": {"HSE06": -28.3, "DD-r²SCAN": -26.9, "r²SCAN": -27.0}, "slopes_of_the_formation_energy": {"meV_per_%_of_biaxial_strain": {"(0 0 1)": {"HSE06": 166, "DD-r²SCAN": 162, "r²SCAN": 157}}, "meV_per_%_of_strain_under_uniaxial_stress": {"[1 1 0]": {"HSE06": 81, "DD-r²SCAN": 79, "r²SCAN": 77}}}}], "agreement_of_the_methods": "Each of the defect's volumes and slopes has 3 methods. Of the 3 that aren't close to zero, they agree on every sign, and their range is a median 5% of the largest size.", "series_in_HSE06": {"hydrostatic_pressure": {"volume_change_%": [-1.5, 0.0, 1.5], "pressure_GPa": [1.13, 0.0, -1.04], "band_gap_eV": [0.796, 0.74, 0.686], "charge_0": {"change_in_formation_energy_meV": [-196, 0, 187], "mean_distance_from_C_to_its_4_nearest_Ge_Å": [2.09, 2.101, 2.112]}}, "biaxial_strain_on_(0 0 1)": {"strain_%": [-2.0, -1.0, 0.0, 1.0, 2.0], "stress_GPa": [-3.05, -1.47, 0.0, 1.36, 2.62], "volume_change_per_unit_strain": 1.3, "band_gap_eV": [0.715, 0.735, 0.74, 0.598, 0.45], "charge_0": {"change_in_formation_energy_meV": [-349, -170, 0, 162, 317], "mean_distance_from_C_to_its_4_nearest_Ge_Å": [2.082, 2.092, 2.101, 2.11, 2.119]}}, "uniaxial_stress_along_[1 1 0]": {"strain_%": [-1.0, 0.0, 1.0], "stress_GPa": [-1.42, 0.0, 1.35], "volume_change_per_unit_strain": 0.64, "band_gap_eV": [0.639, 0.74, 0.616], "charge_0": {"change_in_formation_energy_meV": [-83, 0, 80], "mean_distance_from_C_to_its_4_nearest_Ge_Å": [2.096, 2.101, 2.105]}}}, "run_times": ["HSE06 relaxation and search for lower states of the perfect supercell, in the DFT code (256 atoms): 84 s on one H200.", "HSE06 relaxation and search for lower states, in the DFT code (256 atoms): 84 s on one H200.", "HSE06 relaxations and searches for lower states under strain of the perfect supercell, in the DFT code, 3 runs (256 atoms): 146 to 266 s each on one H200.", "HSE06 relaxations and searches for lower states under strain, in the DFT code (256 atoms): 603 s on one H200.", "DD-r²SCAN relaxation and search for lower states of the perfect supercell, in the DFT code (256 atoms): 108 s on one H200.", "DD-r²SCAN relaxation and search for lower states, in the DFT code (256 atoms): 104 s on one H200.", "r²SCAN relaxation and search for lower states of the perfect supercell, in the DFT code (256 atoms): 252 s on 32 vCPUs (AMD EPYC).", "r²SCAN relaxation and search for lower states, in the DFT code (256 atoms): 322 s on 32 vCPUs (AMD EPYC)."]}